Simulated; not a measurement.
{"material": "Fmmm Cs₂P₃(001) on P2/c ZnWO₄(010)", "family": "junctions of semiconductors and insulators", "design": {"substrate": "ZnWO4", "film": "Cs2P3", "fit": 1}, "method": "One abrupt interface between two stoichiometric slabs in vacuum, at 0 K, with the film strained to the substrate. Indices are on the axes of each space group's standard setting. Each crystal was relaxed beforehand in r²SCAN+rVV10 in VASP. The learned potential PET-MAD ranked its faces and endings, and with D3 chose the arrangement, and but for magnetic metals and some other magnets set the film's thinning and inner displacements and each slab's far face, which DFT holds as they are. r²SCAN+rVV10 in our DFT code (PAW, 480 eV, dipole correction) relaxed up to 6 Å on each side of the interface, and the same atoms of each slab alone, for up to three pairs of endings. The values are those of the pair with the highest work of separation less the cost of its two cuts, which is the potential's less what the bare slabs gain in DFT. Band edges are those of the unstrained bulk crystals in HSE06, plus any spin–orbit shift from r²SCAN in VASP, lined up by the atoms' potentials in each slab's middle, and followed to the interface along any field there.", "check_against_measurements": {"summary": "The valence offsets were compared with published measurements on 103 pairs, whatever face was measured, and the conduction offsets on 40, many of them derived from measured gaps. They were 0.91 and 0.93 eV off (root mean square). Half of the valence offsets were within 0.38 eV, but 19 missed by over 1 eV, and the worst by 3.9 eV. Sorted afterwards, those with a face that is said to be made neutral by a partly filled plane, or with a warning of a field, did no better than predicting no change, and those with a gap of over 6 eV were about 1.2 eV off. The work and the dipole are unchecked. About a fifth of the library was added after this comparison: most of its magnets, ordered alloys and semimetals, every crystal of over 24 atoms, and those with Pr, Nd or a noble gas.", "properties": {"valence offset": {"bar": "missed, with a mean error in a change of 0.92 eV, against a bar of 0.35 and 1.76 for predicting no change", "least_change_taken_as_resolved": "0.95 eV"}, "conduction offset": {"bar": "missed, with a mean error in a change of 0.70 eV, against a bar of 0.35 and 1.42 for predicting no change", "least_change_taken_as_resolved": "0.95 eV"}}}, "known_limit": "Our DFT code often warns that a k-mesh, which is shifted off Γ, lacks the crystal's symmetry. For 107 bulk crystals with that warning, the HSE06 gaps were within 0.1 eV of VASP's. Its effect on the slabs is untested.", "warnings": ["Nothing tests how far the two crystals would react in time, or whether this interface could be grown. Other faces, endings or oxygen contents can give very different values."], "caution": "Some of these results are doubtful; see the notes after them.", "substrate": {"formula": "ZnWO4", "space_group": "P2/c", "lattice_lengths_A": [4.661, 5.689, 4.908], "face": "(010)", "cells_in_the_ending": 1, "outer_planes_before_relaxing": "O₂, Zn at 0.3 Å, W at 1.1 Å, O₂ at 1.6 Å", "on_the_relaxed_bare_face": "each element's outermost atom lies at a depth of 0.0 Å for O, 0.5 Å for Zn and 1.1 Å for W", "hse06_gap_eV": 4.35, "r2scan_rvv10_gap_without_spin_orbit_coupling_eV": 3.26, "spin_orbit_coupling_included": true, "bare_ionisation_energy_eV": 8.18, "bare_electron_affinity_eV": 3.83}, "film": {"formula": "Cs2P3", "space_group": "Fmmm", "lattice_lengths_A": [9.42, 9.976, 14.971], "face": "(001)", "cells_in_the_ending": 1, "outer_planes_before_relaxing": "Cs, P at 1.6 Å, P₂ at 2.7 Å (the cut goes through a plane of Cs₂, and leaves it partly filled, with Cs)", "on_the_relaxed_bare_face": "each element's outermost atom lies at a depth of 0.0 Å for Cs and 1.3 Å for P", "note": "The lattice lengths are the unstrained crystal's, and the bare levels the strained film's.", "hse06_gap_eV": 1.39, "r2scan_rvv10_gap_without_spin_orbit_coupling_eV": 1.02, "spin_orbit_coupling_included": true, "bare_ionisation_energy_eV": 1.48, "bare_electron_affinity_eV": 0.09}, "fit": "1 cell of Cs₂P₃(001) on 2 of ZnWO₄(010), with [1-10] along [101], in 45.8 Å² and 126 atoms; the film is strained by −0.8% and −1.8% in the plane and +0.9% along its normal", "values": {"valence_offset_eV": 3.91, "conduction_offset_eV": 0.95, "work_of_separation_J_per_m2": 0.3, "shortest_distance_across_A": 3.12, "interface_dipole_eV": -2.78, "alignment": "staggered (type II), with the lower conduction edge in ZnWO₄ and the higher valence edge in Cs₂P₃"}, "standard_errors": {"valence_offset_eV": 0.2, "conduction_offset_eV": 0.2, "interface_dipole_eV": 0.2}, "definitions": {"valence_offset_eV": "The film's valence edge less the substrate's.", "conduction_offset_eV": "The film's conduction edge less the substrate's.", "work_of_separation_J_per_m2": "The energy to part the interface into two relaxed slabs, with the film still strained.", "shortest_distance_across_A": "The shortest distance between an atom of the substrate and one of the film.", "interface_dipole_eV": "How far joining raises the film's levels against the substrate's, from where a common vacuum level puts them.", "standard_errors": "Rough allowances for tied endings, a field in a slab, charge in r²SCAN's bands or a semimetal's gap on the k-mesh. They aren't statistical, and leave out the method's own error."}, "search": ["the learned potential PET-MAD, with D3's dispersion, relaxed 32 placings, and has a work of separation of 0.58 J/m² for this one", "ZnWO₄ ends, before relaxing and in one cell of its face, in O₂, Zn at 0.3 Å, W at 1.1 Å, O₂ at 1.6 Å", "Cs₂P₃ ends, before relaxing and in one cell of its face, in Cs, P at 1.6 Å, P₂ at 2.7 Å (the cut goes through a plane of Cs₂, and leaves it partly filled, with Cs)"], "other_endings": [], "bonding": "shortest distance across 3.12 Å (Cs–O, the film's atom first); contacts within 1.17 times their covalent radii and 0.7 Å of both atoms' shortest: Cs–O 6.6 per nm² at 3.12–3.44 Å, Cs–Zn 2.2 per nm² at 3.63 Å", "structure": {"cell_A": [[-4.62, 4.908, 0.0], [-4.702, -4.908, 0.0], [0.0, 0.0, 60.48]], "symbols": "O O Zn W O O O O W Zn O O O O Zn W O O O O W Zn O O O O Zn W O O O O W Zn O O O O Zn W O O O O W Zn O O O O Zn W O O O O W Zn O O O O Zn W O O O O W Zn O O O O Zn W O O O O W Zn O O O O Zn W O O O O W Zn O O Cs P P P Cs Cs P P P Cs Cs P P P Cs Cs P P P Cs Cs P P P Cs Cs P P P Cs", "substrate_atoms": 96, "positions_from_the_learned_potential_A": [[-8.13, -0.32, 7.04], [-5.88, -2.12, 7.04], [-4.66, 1.24, 7.57], [-7.01, -1.22, 8.08], [-3.35, 2.19, 8.61], [-1.3, 0.28, 8.61], [-6.0, -2.16, 9.79], [-8.01, -0.29, 9.79], [-2.32, 1.23, 10.26], [-4.67, -1.23, 11.0], [-1.13, 0.47, 11.36], [-3.51, 1.98, 11.36], [-8.19, -0.48, 12.73], [-5.81, -1.98, 12.73], [-4.65, 1.23, 13.05], [-7.0, -1.23, 13.84], [-3.33, 2.14, 14.28], [-1.31, 0.32, 14.28], [-6.0, -2.14, 15.48], [-8.01, -0.32, 15.48], [-2.32, 1.23, 15.92], [-4.67, -1.23, 16.72], [-1.13, 0.48, 17.03], [-3.51, 1.98, 17.03], [-8.19, -0.48, 18.42], [-5.81, -1.98, 18.42], [-4.65, 1.23, 18.74], [-7.0, -1.23, 19.53], [-3.33, 2.14, 19.97], [-1.31, 0.32, 19.97], [-6.0, -2.14, 21.17], [-8.01, -0.32, 21.17], [-2.32, 1.23, 21.61], [-4.67, -1.23, 22.4], [-1.13, 0.48, 22.72], [-3.51, 1.98, 22.72], [-8.18, -0.48, 24.12], [-5.8, -1.99, 24.12], [-4.65, 1.23, 24.4], [-7.0, -1.24, 25.2], [-3.32, 2.15, 25.71], [-1.3, 0.29, 25.7], [-5.95, -2.2, 26.87], [-8.01, -0.28, 26.85], [-2.28, 1.21, 27.4], [-4.65, -1.24, 27.85], [-1.14, 0.32, 28.47], [-3.4, 2.13, 28.46], [-3.47, -0.32, 7.04], [-5.84, 2.78, 7.04], [-4.7, -3.67, 7.57], [-2.35, -1.22, 8.08], [-3.39, -2.72, 8.61], [-5.96, 0.28, 8.61], [-5.96, 2.75, 9.79], [-3.35, -0.29, 9.79], [-6.98, 1.23, 10.26], [-4.63, 3.68, 11.0], [-5.79, 0.47, 11.36], [-3.56, -2.93, 11.36], [-3.53, -0.48, 12.73], [-5.77, 2.93, 12.73], [-4.69, -3.68, 13.05], [-2.34, -1.23, 13.84], [-3.37, -2.77, 14.28], [-5.97, 0.32, 14.28], [-5.95, 2.77, 15.48], [-3.35, -0.32, 15.48], [-6.98, 1.23, 15.92], [-4.63, 3.68, 16.72], [-5.79, 0.48, 17.03], [-3.55, -2.93, 17.03], [-3.53, -0.48, 18.42], [-5.77, 2.93, 18.42], [-4.69, -3.68, 18.74], [-2.34, -1.23, 19.53], [-3.37, -2.77, 19.97], [-5.97, 0.32, 19.97], [-5.95, 2.77, 21.17], [-3.35, -0.32, 21.17], [-6.98, 1.23, 21.61], [-4.63, 3.68, 22.4], [-5.79, 0.48, 22.72], [-3.55, -2.93, 22.72], [-3.53, -0.47, 24.12], [-5.77, 2.93, 24.12], [-4.69, -3.69, 24.4], [-2.34, -1.22, 25.2], [-3.36, -2.75, 25.69], [-5.96, 0.29, 25.69], [-5.92, 2.7, 26.85], [-3.33, -0.27, 26.9], [-6.96, 1.21, 27.33], [-4.61, 3.64, 27.8], [-5.88, 0.3, 28.46], [-3.47, -2.83, 28.43], [-8.12, 0.16, 53.44], [-5.78, 2.6, 52.04], [-3.0, -2.3, 50.96], [-3.94, 2.6, 50.96], [-1.17, 0.55, 49.88], [-5.76, -0.25, 49.87], [-3.93, 2.62, 48.82], [-3.01, -2.33, 48.82], [-5.78, 2.61, 47.73], [-3.47, 0.16, 46.1], [-8.13, 0.16, 46.11], [-5.82, -2.29, 44.49], [-2.97, 2.61, 43.41], [-3.97, -2.3, 43.4], [-5.8, 0.54, 42.33], [-1.14, -0.23, 42.33], [-3.97, -2.3, 41.26], [-2.96, 2.61, 41.26], [-5.82, -2.29, 40.17], [-8.13, 0.16, 38.55], [-3.47, 0.16, 38.56], [-5.78, 2.61, 36.93], [-2.99, -2.33, 35.83], [-3.94, 2.62, 35.84], [-1.16, 0.58, 34.68], [-5.76, -0.28, 34.68], [-3.95, 2.62, 33.71], [-2.98, -2.32, 33.69], [-5.77, 2.61, 32.61], [-8.11, 0.17, 30.78]], "relaxed_positions_A": [[-8.13, -0.32, 7.04], [-5.88, -2.12, 7.04], [-4.66, 1.24, 7.57], [-7.01, -1.22, 8.08], [-3.35, 2.19, 8.61], [-1.3, 0.28, 8.61], [-6.0, -2.16, 9.79], [-8.01, -0.29, 9.79], [-2.32, 1.23, 10.26], [-4.67, -1.23, 11.0], [-1.13, 0.47, 11.36], [-3.51, 1.98, 11.36], [-8.19, -0.48, 12.73], [-5.81, -1.98, 12.73], [-4.65, 1.23, 13.05], [-7.0, -1.23, 13.84], [-3.33, 2.14, 14.28], [-1.31, 0.32, 14.28], [-6.0, -2.14, 15.48], [-8.01, -0.32, 15.48], [-2.32, 1.23, 15.92], [-4.67, -1.23, 16.72], [-1.13, 0.48, 17.03], [-3.51, 1.98, 17.03], [-8.19, -0.48, 18.42], [-5.81, -1.98, 18.42], [-4.65, 1.23, 18.74], [-7.0, -1.23, 19.53], [-3.33, 2.14, 19.97], [-1.31, 0.32, 19.97], [-6.0, -2.14, 21.17], [-8.01, -0.32, 21.17], [-2.32, 1.23, 21.61], [-4.67, -1.23, 22.4], [-1.13, 0.48, 22.72], [-3.51, 1.98, 22.72], [-8.19, -0.48, 24.12], [-5.81, -1.99, 24.11], [-4.65, 1.23, 24.44], [-7.0, -1.24, 25.21], [-3.32, 2.15, 25.7], [-1.31, 0.29, 25.7], [-5.96, -2.19, 26.87], [-8.03, -0.28, 26.86], [-2.29, 1.22, 27.4], [-4.66, -1.23, 27.88], [-1.16, 0.33, 28.46], [-3.41, 2.13, 28.46], [-3.47, -0.32, 7.04], [-5.84, 2.78, 7.04], [-4.7, -3.67, 7.57], [-2.35, -1.22, 8.08], [-3.39, -2.72, 8.61], [-5.96, 0.28, 8.61], [-5.96, 2.75, 9.79], [-3.35, -0.29, 9.79], [-6.98, 1.23, 10.26], [-4.63, 3.68, 11.0], [-5.79, 0.47, 11.36], [-3.56, -2.93, 11.36], [-3.53, -0.48, 12.73], [-5.77, 2.93, 12.73], [-4.69, -3.68, 13.05], [-2.34, -1.23, 13.84], [-3.37, -2.77, 14.28], [-5.97, 0.32, 14.28], [-5.95, 2.77, 15.48], [-3.35, -0.32, 15.48], [-6.98, 1.23, 15.92], [-4.63, 3.68, 16.72], [-5.79, 0.48, 17.03], [-3.55, -2.93, 17.03], [-3.53, -0.48, 18.42], [-5.77, 2.93, 18.42], [-4.69, -3.68, 18.74], [-2.34, -1.23, 19.53], [-3.37, -2.77, 19.97], [-5.97, 0.32, 19.97], [-5.95, 2.77, 21.17], [-3.35, -0.32, 21.17], [-6.98, 1.23, 21.61], [-4.63, 3.68, 22.4], [-5.79, 0.48, 22.72], [-3.55, -2.93, 22.72], [-3.53, -0.47, 24.12], [-5.77, 2.93, 24.12], [-4.69, -3.69, 24.44], [-2.34, -1.23, 25.21], [-3.37, -2.75, 25.69], [-5.97, 0.29, 25.7], [-5.93, 2.71, 26.86], [-3.35, -0.27, 26.89], [-6.97, 1.21, 27.36], [-4.62, 3.65, 27.86], [-5.88, 0.31, 28.46], [-3.48, -2.82, 28.45], [-8.12, 0.17, 53.34], [-5.77, 2.6, 51.94], [-2.99, -2.3, 50.86], [-3.93, 2.61, 50.86], [-1.16, 0.56, 49.78], [-5.75, -0.24, 49.77], [-3.92, 2.63, 48.72], [-3.0, -2.32, 48.72], [-5.77, 2.62, 47.63], [-3.46, 0.16, 46.0], [-8.12, 0.16, 46.01], [-5.81, -2.29, 44.39], [-2.96, 2.62, 43.31], [-3.96, -2.3, 43.3], [-5.79, 0.55, 42.23], [-1.13, -0.22, 42.23], [-3.96, -2.29, 41.16], [-2.96, 2.61, 41.16], [-5.81, -2.29, 40.07], [-8.12, 0.16, 38.45], [-3.46, 0.16, 38.46], [-5.77, 2.62, 36.83], [-3.01, -2.33, 35.73], [-3.91, 2.65, 35.73], [-1.17, 0.56, 34.63], [-5.75, -0.23, 34.63], [-3.92, 2.62, 33.6], [-2.99, -2.29, 33.59], [-5.76, 2.62, 32.49], [-8.09, 0.2, 30.94]], "largest_force_eV_per_A": 0.022}, "notes_on_the_results": {"warnings": ["Cs₂P₃'s bare levels, and so the dipole, are those of its partly filled plane, and may be far from a real surface's. So may the line-up, where the crystals hardly bond.", "In r²SCAN's narrower gaps the two crystals' bands overlap, so charge that passes between them may make the offsets too small."]}, "run_times": ["structure search with the learned potential PET-MAD and D3 (126 atoms): 252 s on 16 vCPUs (Intel Xeon).", "r²SCAN+rVV10 potentials and edges of a bulk crystal in our DFT code, 2 runs (10 to 12 atoms): 7 to 11 s each on 16 vCPUs (AMD EPYC, Intel Xeon).", "HSE06 band edges of a bulk crystal in our DFT code, 2 runs (10 to 12 atoms): 9 to 12 s each on 16 vCPUs (AMD EPYC, Intel Xeon).", "r²SCAN+rVV10 relaxation of a slab in our DFT code, 3 runs (30 to 126 atoms): 73 to 664 s each on 16 vCPUs (Intel Xeon).", "r²SCAN+rVV10 single point of a slab in our DFT code, 3 runs (30 to 126 atoms): 28 to 174 s each on 16 vCPUs (Intel Xeon)."]}